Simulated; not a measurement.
{"formula": "K2MgAu4S4", "space_group": "Ibam", "property": "orbital make-up of the electronic states", "method": {"name": "r²SCAN, with Löwdin's projections of the states", "program": "our DFT code", "known_error": "In our tests on 61 crystals, our DFT code and VASP agreed within 0.05 eV on a centre and 1 point on a share nine times in ten, but another choice of orbitals often changes a share by 10 to 60% of itself, and typically moves a centre by 0.1 eV, or by 0.3 for an early metal's d and 0.7 for a metal's p."}, "notes": ["Our DFT code projects the states on free atoms' orbitals, made orthogonal by Löwdin's method, and our own script averages over energy, so counts and shares are approximate.", "A shell's centre is the mean energy of the middle 80% of its filled states, over all its element's atoms, and its marks are the means around their 10% and 90% points. Its count includes its share of the bonds, so a formally empty shell has one too.", "Energies are from the valence-band top, and states are counted down to −12 eV, or −17 for K 3p and S 3p. A shell may have gaps between its marks, so its centre is a mean and needn't be a level. Weight in a distant band can pull a mark far out, and the centre too.", "The shares of the highest filled and the lowest empty state are means over any states that are degenerate with them. Those within 0.3 eV can differ, since a flatter band nearby can outweigh that state.", "These states are calculated without spin–orbit coupling, which would split Au 5d.", "The remaining notes are on the crystal's structure and ground state.", "The gap in r²SCAN is typically 20 to 30% too narrow, by our tests.", "With spin–orbit coupling a gap in r²SCAN is usually too narrow, so it needn't be nearer the real one than the gap without."], "caution": "Some of these results are doubtful; see the notes after them.", "values": {"filled_shells": {"K 3p": {"electrons_per_atom": 6.0, "centre_eV": -13.51, "lower_mark_eV": -13.7, "upper_mark_eV": -13.2}, "Au 5d": {"electrons_per_atom": 9.6, "centre_eV": -2.85, "lower_mark_eV": -4.6, "upper_mark_eV": -1.2}, "S 3p": {"electrons_per_atom": 5.0, "centre_eV": -2.62, "lower_mark_eV": -5.3, "upper_mark_eV": -0.5}}, "shares_within_0.3_eV_of_the_valence_band_top_percent": {"S 3p": 58, "Au 5d": 33, "the rest": 10}, "shares_within_0.3_eV_of_the_conduction_band_bottom_percent": {"S 3p": 6, "Au 5d": 2, "the rest": 93}, "shares_of_the_highest_filled_state_percent": {"S 3p": 68, "Au 5d": 29, "the rest": 3}, "shares_of_the_lowest_empty_state_percent": {"S 3p": 2, "the rest": 98}}, "structure": {"cell": {"a": 6.875, "b": 10.805, "c": 14.57}, "sites": [["K", "8j", 0.1714, 0.1558, 0], ["Mg", "4a", 0, 0, 0.25], ["Au", "8e", 0.25, 0.25, 0.25], ["Au", "8i", 0, 0.5, 0.1393], ["S", "16k", 0.2088, 0.108, 0.367]], "relaxed_in": "r²SCAN", "starting_structure": "a guess, made by putting other elements into another crystal's structure, and relaxing or resizing it with learned potentials"}, "ground_state": {"method": "r²SCAN", "program": "our DFT code", "energy_above_hull_meV_per_atom": 0, "magnetic_order": "none"}, "notes_on_the_results": {"notes": ["The highest energy at which K 3p holds most of the states is −13.41 eV, and the next band begins 0.05 eV above that.", "The rest of the states lies in shells that aren't named, such as most elements' outer s, or in no orbital, as between the atoms. At the conduction-band bottom it is so large that the named shells are a poor description. Most metals' empty p shells aren't projected on, so their neighbours' counts and shares take in part of that weight."]}, "run_times": {"this_property": ["Our DFT code, r²SCAN single point with density of states (22 atoms, 5×5×5 k-mesh, 10×10×10 k-mesh for the density of states): 2.8 min on 16 vCPUs (Intel Xeon)."]}}